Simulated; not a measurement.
{"formula": "NaCmTiO4", "space_group": "P4/nmm", "property": "effective masses", "method": {"name": "r²SCAN without spin–orbit coupling or phonons, as the bare bands' conductivity masses, averaged over each edge's carriers at 300 K", "program": "The DFT code and BoltzTraP2 26.3.1", "known_error": "We have no test on magnets or on f bands, whose masses depend strongly on the functional."}, "notes": ["A carrier's mass is the harmonic mean over directions.", "The distance to the next band is the least at one k-point, among the states within 0.1 eV of the edge.", "The masses are averaged over magnetic domains.", "The moments are held in their order, which a real crystal may have lost at 300 K. Another order, even of nearly the same energy, can halve or double a heavy mass.", "Values are capped at 50 mₑ. A heavier mass is only rough, and the interpolation's noise can make it far too light.", "In reality an actinide's 5f bands are much changed by spin–orbit coupling and by correlation, which are left out, so the figures for any edge that is made of them are only a rough guide.", "The remaining notes are on the crystal's structure and ground state.", "Nearly all the compounds of Cm from which the hull is built are copies of like elements' compounds, so a missing competing phase is likelier than usual.", "The gap in r²SCAN is typically 20 to 30% too narrow, by our tests.", "With spin–orbit coupling a gap in r²SCAN is usually too narrow, so it needn't be nearer the real one than the gap without.", "r²SCAN can choose the wrong magnetic order, or give one to a crystal that really has none."], "caution": "Some of these results are doubtful; see the notes after them.", "structure": {"origin_choice": 2, "cell": {"a": 3.72, "c": 12.943}, "sites": [["Na", "2c", 0.25, 0.25, 0.0829], ["Cm", "2c", 0.25, 0.25, 0.3923], ["Ti", "2c", 0.25, 0.25, 0.7713], ["O", "2c", 0.25, 0.25, 0.5697], ["O", "2c", 0.25, 0.25, 0.9063], ["O", "4f", 0.75, 0.25, 0.2663]], "relaxed_in": "r²SCAN", "starting_structure": "a guess, made by putting other elements into another crystal's structure, with its cell estimated from like compounds, by learned potentials and a fit to DFT's volumes"}, "values": {"electron_mass_mₑ": 0.92, "electron_masses_by_direction_mₑ": {"in the ab plane": 0.62, "along c": "over 50"}, "electron_density_of_states_mass_mₑ": 2.4, "effective_density_of_conduction_states_at_300_K_per_cm3": 9.6e+19, "distance_to_the_next_conduction_band_of_its_spin_eV": 0.0, "hole_mass_mₑ": 2.2, "hole_masses_by_direction_mₑ": {"in the ab plane": 1.5, "along c": "over 50"}, "hole_density_of_states_mass_mₑ": 7.6, "effective_density_of_valence_states_at_300_K_per_cm3": 5.2e+20, "distance_to_the_next_valence_band_of_its_spin_eV": 0.25}, "ground_state": {"method": "r²SCAN", "program": "dft", "energy_above_hull_meV_per_atom": 6, "magnetic_order": "antiferromagnetic"}, "notes_on_the_results": {"notes": ["Electrons: 0.62 mₑ in the ab plane and over 15000 along c, with a harmonic mean of 0.92. Their density-of-states mass, with all bands and valleys, is 2.44 mₑ. Two bands of one spin meet at the edge, to within 5 meV.", "Holes: 1.48 mₑ in the ab plane and 2800 along c, with a harmonic mean of 2.23. Their density-of-states mass, with all bands and valleys, is 7.59 mₑ. At the edge's own wavevector, the next band of its spin lies 0.49 eV lower. Among the states within 0.1 eV of the edge, that vertical distance falls to about 0.25 eV.", "The gap of these bands, 2.08 eV, is well under HSE06's, 3.55, so their edges may be other states than the real ones, or have other shapes.", "The magnetic cell is twice as large as the crystal's primitive cell. That folds the bands, so the next band can be the same one, brought from another wavevector."]}, "run_times": {"this_property": ["r²SCAN single point with band energies, 6 runs (28 atoms, 100 k-points, spin-polarised): from 18 s (bands at 41 k-points) to 2.9 min (bands at 320 k-points) on 16 vCPUs, summing to 8.9 min.", "BoltzTraP2, band interpolation and Boltzmann transport (28 atoms, 14 bands, 396 irreducible k-points): 4 s on 4 vCPUs (AMD EPYC).", "Together these used 2.4 vCPU-hours."]}}